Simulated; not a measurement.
{"series": "Guests on Al's site in GaAl3P4 (P-43m)", "what_changes": "the guest", "about": "These values are gathered from the members' own records, and the series may have further members that aren't given here. A pair of members is compared in the methods that have both. The methods disagree on it if two put it in opposite orders, each by more than any stated margin, and it's otherwise too close to tell if one is within that margin. Signs are counted likewise. A percentage is null where the mean size is within the margin. Agreement between methods doesn't show that they're right.", "quantities": [{"quantity": "the acceptor level, at which it turns negative, in eV above the valence-band top", "methods_and_checks": ["Each member is one guest atom in a supercell at one k-point, corrected for the cell's size, and usually by a larger cell in r²SCAN, which in narrow gaps has four. With VASP its structures were searched for in PBEsol and relaxed in r²SCAN, with rVV10 where that is named. The hybrids HSE06 and DD-RSH-CAM, in our DFT code, start mainly from those and from each other's, and r²SCAN's levels are set against HSE06's band edges, so the three aren't independent. Spin–orbit coupling is left out. Where an element has several sites, members may be on different ones. A value that isn't settled is left out, and the members' own records have further doubts. On 104 measured levels r²SCAN was 14% of the gap off on average, which passed our mark. It missed on 3d metals on a site and in Ge. On 105 measured levels HSE06 was 13% of the gap off on average, which passed our mark. It missed on 3d metals on a site, on interstitials and in Ge. On 98 measured levels DD-RSH-CAM was 16% of the gap off on average, which passed our mark. It missed on 3d metals on a site, on interstitials, in Ge, on single acceptors, on interstitial hydrogen and on 3d metals. The tests of the method as it's run here weren't blind: the calculation, and our rules for which values count, were refined after results on those cases had been seen, though nothing was fitted to them. In earlier blind tests against measurement, all three passed our mark on hydrogen and missed it on single donors, and r²SCAN passed it on 3d metals and missed it on single acceptors. A level in the gap is never negative, so the tally of signs says nothing here."], "members": [{"member": "Li", "note": "It isn't settled in r²SCAN. In HSE06 and DD-RSH-CAM a state came from a start with a further trapped hole, which r²SCAN wasn't given.", "HSE06": 0.34, "DD-RSH-CAM": 0.46}, {"member": "Be", "note": "A hydrogen-like model gives it in each method.", "r²SCAN": 0.12, "HSE06": 0.12, "DD-RSH-CAM": 0.12}, {"member": "B", "note": "None was found in each method."}, {"member": "C", "r²SCAN": 1.86, "HSE06": 1.8, "DD-RSH-CAM": 1.94}, {"member": "Na", "note": "It isn't settled in r²SCAN.", "HSE06": 0.58, "DD-RSH-CAM": 0.69}, {"member": "Mg", "note": "A hydrogen-like model gives it in HSE06. It isn't settled in r²SCAN. It has no larger supercell.", "HSE06": 0.12, "DD-RSH-CAM": 0.14}, {"member": "Si", "note": "None was found in each method."}, {"member": "K", "note": "It isn't settled in r²SCAN.", "HSE06": 1.06, "DD-RSH-CAM": 1.18}, {"member": "Ca", "note": "It rests on a trapped carrier's orbital in r²SCAN.", "r²SCAN": 0.6, "HSE06": 0.43, "DD-RSH-CAM": 0.55}, {"member": "Sc", "note": "None was found in each method."}, {"member": "V", "r²SCAN": 2.12, "HSE06": 1.96, "DD-RSH-CAM": 1.93}, {"member": "Cr", "r²SCAN": 1.56, "HSE06": 1.29, "DD-RSH-CAM": 1.11}, {"member": "Mn", "note": "It isn't settled in DD-RSH-CAM.", "r²SCAN": 0.81, "HSE06": 0.52}, {"member": "Fe", "r²SCAN": 1.35, "HSE06": 1.02, "DD-RSH-CAM": 1.18}, {"member": "Co", "note": "It isn't settled in DD-RSH-CAM.", "r²SCAN": 0.72, "HSE06": 0.36}, {"member": "Ni", "note": "It has no larger supercell.", "r²SCAN": 1.0, "HSE06": 0.6, "DD-RSH-CAM": 0.29}, {"member": "Cu", "note": "It isn't settled in r²SCAN.", "HSE06": 0.67, "DD-RSH-CAM": 0.46}, {"member": "Zn", "note": "A hydrogen-like model gives it in HSE06. It isn't settled in r²SCAN. It has no larger supercell.", "HSE06": 0.12, "DD-RSH-CAM": 0.15}, {"member": "Ge", "note": "None was found in each method."}, {"member": "As", "note": "None was found in each method."}, {"member": "Sr", "note": "It rests on a trapped carrier's orbital in r²SCAN.", "r²SCAN": 0.83, "HSE06": 0.68, "DD-RSH-CAM": 0.8}, {"member": "Y", "note": "None was found in each method."}, {"member": "Zr", "note": "None is counted, though there may be one, in each method."}, {"member": "Nb", "note": "None was found in each method."}, {"member": "Mo", "r²SCAN": 2.05, "HSE06": 2.02, "DD-RSH-CAM": 2.04}, {"member": "Ru", "r²SCAN": 1.83, "HSE06": 1.73, "DD-RSH-CAM": 1.77}, {"member": "Rh", "r²SCAN": 1.36, "HSE06": 1.23, "DD-RSH-CAM": 1.2}, {"member": "Pd", "r²SCAN": 1.19, "HSE06": 1.06, "DD-RSH-CAM": 1.14}, {"member": "Ag", "note": "It isn't settled in r²SCAN.", "HSE06": 0.79, "DD-RSH-CAM": 0.91}, {"member": "Cd", "note": "It has no larger supercell.", "r²SCAN": 0.32, "HSE06": 0.2, "DD-RSH-CAM": 0.33}, {"member": "In", "note": "None was found in each method."}, {"member": "Sn", "note": "None was found in each method."}, {"member": "Sb", "note": "None was found in r²SCAN and HSE06.", "DD-RSH-CAM": 2.46}, {"member": "Ba", "note": "It rests on a trapped carrier's orbital in r²SCAN.", "r²SCAN": 1.18, "HSE06": 1.05, "DD-RSH-CAM": 1.18}, {"member": "Ce", "note": "None was found in each method."}, {"member": "Gd", "note": "None was found in each method. Its 4f electrons are held in the core."}, {"member": "Er", "note": "None was found in each method. Its 4f electrons are held in the core."}, {"member": "Hf", "note": "None is counted, though there may be one, in each method."}, {"member": "Ta", "note": "None was found in each method."}, {"member": "W", "r²SCAN": 2.14, "HSE06": 2.14, "DD-RSH-CAM": 2.23}, {"member": "Re", "r²SCAN": 2.15, "HSE06": 2.11, "DD-RSH-CAM": 2.22}, {"member": "Ir", "r²SCAN": 1.56, "HSE06": 1.52, "DD-RSH-CAM": 1.57}, {"member": "Pt", "r²SCAN": 1.28, "HSE06": 1.22, "DD-RSH-CAM": 1.3}, {"member": "Au", "r²SCAN": 1.04, "HSE06": 0.93, "DD-RSH-CAM": 1.03}, {"member": "Pb", "note": "None is counted, though there may be one, in r²SCAN.", "HSE06": 2.26, "DD-RSH-CAM": 2.39}, {"member": "Bi", "note": "None was found in each method."}], "agreement": {"margin": 0.05, "all methods": {"on_each_member's_sign": {"agree": 29, "disagree": 0}, "on_each_pair's_order": {"agree": 351, "disagree": 14, "too_close_to_tell": 25}}, "DD-RSH-CAM against HSE06": {"on_each_member's_sign": {"agree": 27, "disagree": 0}, "on_each_pair's_order": {"agree": 322, "disagree": 9, "too_close_to_tell": 20}, "mean_difference": 0.0467, "mean_absolute_difference_as_percent_of_the_mean_size": 9.6, "mean_absolute_difference_in_changes_between_members_as_percent_of_their_mean_size": 14.5}, "r²SCAN against HSE06": {"on_each_member's_sign": {"agree": 21, "disagree": 0}, "on_each_pair's_order": {"agree": 194, "disagree": 4, "too_close_to_tell": 12}, "mean_difference": 0.147, "mean_absolute_difference_as_percent_of_the_mean_size": 12.8, "mean_absolute_difference_in_changes_between_members_as_percent_of_their_mean_size": 17.5}}}, {"quantity": "formation energy from the elements at 0 K, with the Fermi level in mid-gap, in eV", "methods_and_checks": ["The guest comes from its element at 0 K, and any atom that it replaces returns to its own, so no compound limits their chemical potentials. The Fermi level is in the middle of HSE06's gap, and each method has its own lowest charge there. The elements have r²SCAN's structures and magnetic orders in each method, but for weak moments and moves worth under 0.05 eV, and any change that r²SCAN found in a larger supercell is added in each. Unless it's noted otherwise, the r²SCAN and rev-vdW-DF2 values are VASP's, shifted by our DFT code's difference from it on single points in r²SCAN. The HSE06 value comes from the same code and supercells as its levels, with no dispersion forces. The rev-vdW-DF2 value comes from single points in VASP on r²SCAN's structures and spins, at each charge within 0.5 eV of the lowest in r²SCAN. HSE06's and rev-vdW-DF2's formation energies haven't been checked against measurements."], "members": [{"member": "Li", "note": "In HSE06 and DD-RSH-CAM a state came from a start with a further trapped hole, which r²SCAN wasn't given.", "r²SCAN": 2.2, "rev-vdW-DF2": 1.98}, {"member": "Be", "r²SCAN": 1.09, "HSE06": 1.07, "rev-vdW-DF2": 0.84}, {"member": "B", "r²SCAN": 1.91, "HSE06": 1.91, "rev-vdW-DF2": 1.61}, {"member": "C", "r²SCAN": 4.97, "HSE06": 4.98, "rev-vdW-DF2": 4.45}, {"member": "Na", "note": "The charge in mid-gap is −1 in r²SCAN, −2 in HSE06.", "r²SCAN": 3.38, "HSE06": 3.6}, {"member": "Mg", "note": "It has no larger supercell.", "r²SCAN": 0.77, "HSE06": 0.84, "rev-vdW-DF2": 0.76}, {"member": "Si", "r²SCAN": 1.06, "HSE06": 1.06, "rev-vdW-DF2": 1.0}, {"member": "K", "r²SCAN": 4.69, "HSE06": 4.98}, {"member": "Ca", "r²SCAN": 1.18, "HSE06": 1.3, "rev-vdW-DF2": 1.2}, {"member": "Sc", "note": "HSE06's value rests on elemental Sc, and a hybrid is poorly suited to a metal with partly filled d bands.", "r²SCAN": -0.21, "HSE06": -0.23, "rev-vdW-DF2": 0.01}, {"member": "V", "note": "HSE06's value rests on elemental V, and a hybrid is poorly suited to a metal with partly filled d bands.", "r²SCAN": 1.19, "HSE06": 0.64, "rev-vdW-DF2": 1.74}, {"member": "Cr", "note": "HSE06's value rests on elemental Cr, and a hybrid is poorly suited to a magnetic metal.", "r²SCAN": 1.97, "HSE06": 1.93, "rev-vdW-DF2": 2.25}, {"member": "Mn", "note": "HSE06's value rests on elemental Mn, and a hybrid is poorly suited to a magnetic metal.", "r²SCAN": 1.21, "HSE06": 0.67, "rev-vdW-DF2": 1.83}, {"member": "Fe", "note": "The charge in mid-gap is 0 in r²SCAN, −1 in HSE06, 0 in rev-vdW-DF2. HSE06's value rests on elemental Fe, and a hybrid is poorly suited to a magnetic metal.", "r²SCAN": 2.11, "HSE06": 1.63, "rev-vdW-DF2": 2.4}, {"member": "Co", "note": "HSE06's value rests on elemental Co, and a hybrid is poorly suited to a magnetic metal.", "r²SCAN": 2.03, "HSE06": 1.28, "rev-vdW-DF2": 2.34}, {"member": "Ni", "note": "HSE06's value rests on elemental Ni, and a hybrid is poorly suited to a magnetic metal. It has no larger supercell.", "r²SCAN": 2.33, "HSE06": 1.84, "rev-vdW-DF2": 2.43}, {"member": "Cu", "r²SCAN": 2.63, "HSE06": 2.76}, {"member": "Zn", "note": "It has no larger supercell.", "r²SCAN": 1.13, "HSE06": 1.14, "rev-vdW-DF2": 1.1}, {"member": "Ge", "r²SCAN": 1.43, "HSE06": 1.4, "rev-vdW-DF2": 1.35}, {"member": "As", "r²SCAN": 3.0, "HSE06": 3.06, "rev-vdW-DF2": 2.76}, {"member": "Sr", "r²SCAN": 2.0, "HSE06": 2.08, "rev-vdW-DF2": 2.02}, {"member": "Y", "note": "HSE06's value rests on elemental Y, and a hybrid is poorly suited to a metal with partly filled d bands.", "r²SCAN": 0.1, "HSE06": 0.1, "rev-vdW-DF2": 0.35}, {"member": "Zr", "note": "HSE06's value rests on elemental Zr, and a hybrid is poorly suited to a metal with partly filled d bands.", "r²SCAN": 0.69, "HSE06": 0.8, "rev-vdW-DF2": 0.98}, {"member": "Nb", "note": "The charge in mid-gap is 0 in r²SCAN, 0 in HSE06, +1 in rev-vdW-DF2. HSE06's value rests on elemental Nb, and a hybrid is poorly suited to a metal with partly filled d bands.", "r²SCAN": 2.08, "HSE06": 2.06, "rev-vdW-DF2": 2.51}, {"member": "Mo", "note": "HSE06's value rests on elemental Mo, and a hybrid is poorly suited to a metal with partly filled d bands.", "r²SCAN": 2.79, "HSE06": 2.92, "rev-vdW-DF2": 3.17}, {"member": "Ru", "note": "The charge in mid-gap is +1 in r²SCAN, 0 in HSE06, +1 in rev-vdW-DF2. HSE06's value rests on elemental Ru, and a hybrid is poorly suited to a metal with partly filled d bands.", "r²SCAN": 2.6, "HSE06": 2.4, "rev-vdW-DF2": 2.71}, {"member": "Rh", "note": "HSE06's value rests on elemental Rh, and a hybrid is poorly suited to a metal with partly filled d bands.", "r²SCAN": 2.46, "HSE06": 2.23, "rev-vdW-DF2": 2.52}, {"member": "Pd", "note": "The charge in mid-gap is 0 in r²SCAN, −1 in HSE06, −1 in rev-vdW-DF2. HSE06's value rests on elemental Pd, and a hybrid is poorly suited to a metal with partly filled d bands.", "r²SCAN": 2.83, "HSE06": 2.66, "rev-vdW-DF2": 2.76}, {"member": "Ag", "r²SCAN": 3.35, "HSE06": 3.47}, {"member": "Cd", "note": "It has no larger supercell.", "r²SCAN": 1.73, "HSE06": 1.77, "rev-vdW-DF2": 1.76}, {"member": "In", "r²SCAN": 0.88, "HSE06": 0.94, "rev-vdW-DF2": 1.09}, {"member": "Sn", "r²SCAN": 1.45, "HSE06": 1.45, "rev-vdW-DF2": 1.46}, {"member": "Sb", "note": "The charge in mid-gap is +2 in r²SCAN, +2 in HSE06, +1 in rev-vdW-DF2.", "r²SCAN": 3.08, "HSE06": 3.08, "rev-vdW-DF2": 3.03}, {"member": "Ba", "note": "The charge in mid-gap is 0 in r²SCAN, −1 in HSE06.", "r²SCAN": 2.8, "HSE06": 2.87}, {"member": "Ce", "note": "HSE06's value rests on elemental Ce, and a hybrid is poorly suited to a metal with partly filled d bands.", "r²SCAN": 0.83, "HSE06": 0.01, "rev-vdW-DF2": 1.49}, {"member": "Gd", "note": "The 4f electrons of Gd are held in the core, in the metal too, which may move all these values alike by some tenths of an eV. Its 4f electrons are held in the core.", "r²SCAN": 0.25, "HSE06": 0.28, "rev-vdW-DF2": 0.58}, {"member": "Er", "note": "The 4f electrons of Er are held in the core, in the metal too, which may move all these values alike by some tenths of an eV. Its 4f electrons are held in the core.", "r²SCAN": 0.06, "HSE06": 0.11, "rev-vdW-DF2": 0.39}, {"member": "Hf", "note": "HSE06's value rests on elemental Hf, and a hybrid is poorly suited to a metal with partly filled d bands.", "r²SCAN": 0.69, "HSE06": 0.8, "rev-vdW-DF2": 0.98}, {"member": "Ta", "note": "HSE06's value rests on elemental Ta, and a hybrid is poorly suited to a metal with partly filled d bands.", "r²SCAN": 2.42, "HSE06": 2.51, "rev-vdW-DF2": 2.69}, {"member": "W", "note": "HSE06's value rests on elemental W, and a hybrid is poorly suited to a metal with partly filled d bands.", "r²SCAN": 3.43, "HSE06": 3.62, "rev-vdW-DF2": 3.68}, {"member": "Re", "note": "HSE06's value rests on elemental Re, and a hybrid is poorly suited to a metal with partly filled d bands.", "r²SCAN": 3.31, "HSE06": 3.35, "rev-vdW-DF2": 3.44}, {"member": "Ir", "note": "HSE06's value rests on elemental Ir, and a hybrid is poorly suited to a metal with partly filled d bands.", "r²SCAN": 2.64, "HSE06": 2.54, "rev-vdW-DF2": 2.61}, {"member": "Pt", "note": "HSE06's value rests on elemental Pt, and a hybrid is poorly suited to a metal with partly filled d bands.", "r²SCAN": 2.5, "HSE06": 2.43, "rev-vdW-DF2": 2.44}, {"member": "Au", "r²SCAN": 3.07, "HSE06": 3.13, "rev-vdW-DF2": 2.92}, {"member": "Pb", "r²SCAN": 2.3, "HSE06": 2.37, "rev-vdW-DF2": 2.43}, {"member": "Bi", "r²SCAN": 3.27, "HSE06": 3.35, "rev-vdW-DF2": 3.19}], "agreement": {"margin": 0.1, "all methods": {"on_each_member's_sign": {"agree": 42, "disagree": 0, "too_close_to_tell": 4}, "on_each_pair's_order": {"agree": 891, "disagree": 56, "too_close_to_tell": 83}}, "HSE06 against r²SCAN": {"on_each_member's_sign": {"agree": 42, "disagree": 0, "too_close_to_tell": 3}, "on_each_pair's_order": {"agree": 902, "disagree": 26, "too_close_to_tell": 62}, "mean_difference": -0.0509, "mean_absolute_difference_as_percent_of_the_mean_size": 7.4, "mean_absolute_difference_in_changes_between_members_as_percent_of_their_mean_size": 17.8}, "rev-vdW-DF2 against r²SCAN": {"on_each_member's_sign": {"agree": 38, "disagree": 0, "too_close_to_tell": 3}, "on_each_pair's_order": {"agree": 725, "disagree": 21, "too_close_to_tell": 74}, "mean_difference": 0.108, "mean_absolute_difference_as_percent_of_the_mean_size": 11.3, "mean_absolute_difference_in_changes_between_members_as_percent_of_their_mean_size": 23.0}}}, {"quantity": "its charge with the Fermi level in mid-gap", "methods_and_checks": ["Each member is one guest atom in a supercell at one k-point, corrected for the cell's size, and usually by a larger cell in r²SCAN, which in narrow gaps has four. With VASP its structures were searched for in PBEsol and relaxed in r²SCAN, with rVV10 where that is named. The hybrids HSE06 and DD-RSH-CAM, in our DFT code, start mainly from those and from each other's, and r²SCAN's levels are set against HSE06's band edges, so the three aren't independent. Spin–orbit coupling is left out. Where an element has several sites, members may be on different ones. A value that isn't settled is left out, and the members' own records have further doubts. On 104 measured levels r²SCAN was 14% of the gap off on average, which passed our mark. It missed on 3d metals on a site and in Ge. On 105 measured levels HSE06 was 13% of the gap off on average, which passed our mark. It missed on 3d metals on a site, on interstitials and in Ge. On 98 measured levels DD-RSH-CAM was 16% of the gap off on average, which passed our mark. It missed on 3d metals on a site, on interstitials, in Ge, on single acceptors, on interstitial hydrogen and on 3d metals. The tests of the method as it's run here weren't blind: the calculation, and our rules for which values count, were refined after results on those cases had been seen, though nothing was fitted to them. In earlier blind tests against measurement, all three passed our mark on hydrogen and missed it on single donors, and r²SCAN passed it on 3d metals and missed it on single acceptors. In the tallies, a charge of 0 or two equal charges count as too close to tell."], "members": [{"member": "Li", "note": "In HSE06 and DD-RSH-CAM a state came from a start with a further trapped hole, which r²SCAN wasn't given.", "r²SCAN": -2.0}, {"member": "Be", "r²SCAN": -1.0, "HSE06": -1.0, "DD-RSH-CAM": -1.0}, {"member": "B", "r²SCAN": 0.0, "HSE06": 0.0, "DD-RSH-CAM": 0.0}, {"member": "C", "r²SCAN": 1.0, "HSE06": 1.0, "DD-RSH-CAM": 1.0}, {"member": "Na", "r²SCAN": -1.0, "HSE06": -2.0, "DD-RSH-CAM": -2.0}, {"member": "Mg", "note": "It has no larger supercell.", "r²SCAN": -1.0, "HSE06": -1.0, "DD-RSH-CAM": -1.0}, {"member": "Si", "r²SCAN": 1.0, "HSE06": 1.0, "DD-RSH-CAM": 1.0}, {"member": "K", "r²SCAN": -1.0, "HSE06": -1.0, "DD-RSH-CAM": -1.0}, {"member": "Ca", "r²SCAN": -1.0, "HSE06": -1.0, "DD-RSH-CAM": -1.0}, {"member": "Sc", "r²SCAN": 0.0, "HSE06": 0.0, "DD-RSH-CAM": 0.0}, {"member": "V", "r²SCAN": 0.0, "HSE06": 0.0, "DD-RSH-CAM": 0.0}, {"member": "Cr", "r²SCAN": 0.0, "HSE06": 0.0, "DD-RSH-CAM": -1.0}, {"member": "Mn", "r²SCAN": -1.0, "HSE06": -1.0}, {"member": "Fe", "r²SCAN": 0.0, "HSE06": -1.0, "DD-RSH-CAM": -1.0}, {"member": "Co", "r²SCAN": -1.0, "HSE06": -1.0}, {"member": "Ni", "note": "It has no larger supercell.", "r²SCAN": -1.0, "HSE06": -1.0, "DD-RSH-CAM": -1.0}, {"member": "Cu", "r²SCAN": -1.0, "HSE06": -1.0, "DD-RSH-CAM": -1.0}, {"member": "Zn", "note": "It has no larger supercell.", "r²SCAN": -1.0, "HSE06": -1.0, "DD-RSH-CAM": -1.0}, {"member": "Ge", "r²SCAN": 1.0, "HSE06": 1.0, "DD-RSH-CAM": 1.0}, {"member": "As", "r²SCAN": 1.0, "HSE06": 1.0, "DD-RSH-CAM": 1.0}, {"member": "Sr", "r²SCAN": -1.0, "HSE06": -1.0, "DD-RSH-CAM": -1.0}, {"member": "Y", "r²SCAN": 0.0, "HSE06": 0.0, "DD-RSH-CAM": 0.0}, {"member": "Zr", "r²SCAN": 1.0, "HSE06": 1.0, "DD-RSH-CAM": 1.0}, {"member": "Nb", "r²SCAN": 0.0, "HSE06": 0.0, "DD-RSH-CAM": 0.0}, {"member": "Mo", "r²SCAN": 1.0, "HSE06": 1.0, "DD-RSH-CAM": 1.0}, {"member": "Ru", "r²SCAN": 1.0, "HSE06": 0.0, "DD-RSH-CAM": 0.0}, {"member": "Rh", "r²SCAN": 0.0, "HSE06": 0.0, "DD-RSH-CAM": -1.0}, {"member": "Pd", "r²SCAN": 0.0, "HSE06": -1.0, "DD-RSH-CAM": -1.0}, {"member": "Ag", "r²SCAN": -1.0, "HSE06": -1.0, "DD-RSH-CAM": -1.0}, {"member": "Cd", "note": "It has no larger supercell.", "r²SCAN": -1.0, "HSE06": -1.0, "DD-RSH-CAM": -1.0}, {"member": "In", "r²SCAN": 0.0, "HSE06": 0.0, "DD-RSH-CAM": 0.0}, {"member": "Sn", "r²SCAN": 1.0, "HSE06": 1.0, "DD-RSH-CAM": 1.0}, {"member": "Sb", "r²SCAN": 2.0, "HSE06": 2.0, "DD-RSH-CAM": 2.0}, {"member": "Ba", "r²SCAN": 0.0, "HSE06": -1.0, "DD-RSH-CAM": -1.0}, {"member": "Ce", "r²SCAN": 0.0, "HSE06": 0.0, "DD-RSH-CAM": 0.0}, {"member": "Gd", "note": "Its 4f electrons are held in the core.", "r²SCAN": 0.0, "HSE06": 0.0, "DD-RSH-CAM": 0.0}, {"member": "Er", "note": "Its 4f electrons are held in the core.", "r²SCAN": 0.0, "HSE06": 0.0, "DD-RSH-CAM": 0.0}, {"member": "Hf", "r²SCAN": 1.0, "HSE06": 1.0, "DD-RSH-CAM": 1.0}, {"member": "Ta", "r²SCAN": 1.0, "HSE06": 1.0, "DD-RSH-CAM": 1.0}, {"member": "W", "r²SCAN": 1.0, "HSE06": 1.0, "DD-RSH-CAM": 1.0}, {"member": "Re", "r²SCAN": 0.0, "HSE06": 0.0, "DD-RSH-CAM": 0.0}, {"member": "Ir", "r²SCAN": 0.0, "HSE06": 0.0, "DD-RSH-CAM": 0.0}, {"member": "Pt", "r²SCAN": 0.0, "HSE06": 0.0, "DD-RSH-CAM": 0.0}, {"member": "Au", "r²SCAN": -1.0, "HSE06": -1.0, "DD-RSH-CAM": -1.0}, {"member": "Pb", "r²SCAN": 1.0, "HSE06": 1.0, "DD-RSH-CAM": 1.0}, {"member": "Bi", "r²SCAN": 1.0, "HSE06": 1.0, "DD-RSH-CAM": 1.0}], "agreement": {"all methods": {"on_each_member's_sign": {"agree": 27, "disagree": 0, "too_close_to_tell": 18}, "on_each_pair's_order": {"agree": 610, "disagree": 0, "too_close_to_tell": 380}}, "HSE06 against r²SCAN": {"on_each_member's_sign": {"agree": 27, "disagree": 0, "too_close_to_tell": 18}, "on_each_pair's_order": {"agree": 632, "disagree": 0, "too_close_to_tell": 358}, "mean_difference": -0.111, "mean_absolute_difference_as_percent_of_the_mean_size": 17.2, "mean_absolute_difference_in_changes_between_members_as_percent_of_their_mean_size": 21.9}, "DD-RSH-CAM against r²SCAN": {"on_each_member's_sign": {"agree": 25, "disagree": 0, "too_close_to_tell": 18}, "on_each_pair's_order": {"agree": 556, "disagree": 0, "too_close_to_tell": 347}, "mean_difference": -0.163, "mean_absolute_difference_as_percent_of_the_mean_size": 25.9, "mean_absolute_difference_in_changes_between_members_as_percent_of_their_mean_size": 30.7}}}, {"quantity": "the distance from the guest to its nearest atom at that charge, in Å", "methods_and_checks": ["It is VASP's, in the first supercell, after a search in PBEsol, and wasn't checked against measurement. Each functional relaxes from the last one's structure, and stops once it's predicted to gain under 8 meV more (16 in r²SCAN, after its first step), so distances may be a few hundredths of an Å off its own minimum, or still the last one's."], "members": [{"member": "Li", "note": "In HSE06 and DD-RSH-CAM a state came from a start with a further trapped hole, which r²SCAN wasn't given.", "r²SCAN": 2.38}, {"member": "Be", "r²SCAN": 2.22}, {"member": "B", "r²SCAN": 2.06}, {"member": "C", "r²SCAN": 1.98}, {"member": "Na", "r²SCAN": 2.6}, {"member": "Mg", "note": "It has no larger supercell.", "r²SCAN": 2.47}, {"member": "Si", "r²SCAN": 2.29}, {"member": "K", "r²SCAN": 2.72}, {"member": "Ca", "r²SCAN": 2.65}, {"member": "Sc", "r²SCAN": 2.51}, {"member": "V", "r²SCAN": 2.39}, {"member": "Cr", "r²SCAN": 2.37}, {"member": "Mn", "r²SCAN": 2.42}, {"member": "Fe", "r²SCAN": 2.35}, {"member": "Co", "r²SCAN": 2.29}, {"member": "Ni", "note": "It has no larger supercell.", "r²SCAN": 2.26}, {"member": "Cu", "r²SCAN": 2.31}, {"member": "Zn", "note": "It has no larger supercell.", "r²SCAN": 2.35}, {"member": "Ge", "r²SCAN": 2.36}, {"member": "As", "r²SCAN": 2.43}, {"member": "Sr", "r²SCAN": 2.76}, {"member": "Y", "r²SCAN": 2.63}, {"member": "Zr", "r²SCAN": 2.5}, {"member": "Nb", "r²SCAN": 2.47}, {"member": "Mo", "r²SCAN": 2.39}, {"member": "Ru", "r²SCAN": 2.29}, {"member": "Rh", "r²SCAN": 2.32}, {"member": "Pd", "r²SCAN": 2.38}, {"member": "Ag", "r²SCAN": 2.46}, {"member": "Cd", "note": "It has no larger supercell.", "r²SCAN": 2.52}, {"member": "In", "r²SCAN": 2.5}, {"member": "Sn", "r²SCAN": 2.51}, {"member": "Sb", "r²SCAN": 2.51}, {"member": "Ba", "r²SCAN": 2.83}, {"member": "Ce", "r²SCAN": 2.73}, {"member": "Gd", "note": "Its 4f electrons are held in the core.", "r²SCAN": 2.65}, {"member": "Er", "note": "Its 4f electrons are held in the core.", "r²SCAN": 2.61}, {"member": "Hf", "r²SCAN": 2.48}, {"member": "Ta", "r²SCAN": 2.43}, {"member": "W", "r²SCAN": 2.38}, {"member": "Re", "r²SCAN": 2.32}, {"member": "Ir", "r²SCAN": 2.3}, {"member": "Pt", "r²SCAN": 2.33}, {"member": "Au", "r²SCAN": 2.42}, {"member": "Pb", "r²SCAN": 2.58}, {"member": "Bi", "r²SCAN": 2.65}]}, {"quantity": "the donor level, at which it stops being positive, in eV below the conduction-band bottom", "methods_and_checks": ["Each member is one guest atom in a supercell at one k-point, corrected for the cell's size, and usually by a larger cell in r²SCAN, which in narrow gaps has four. With VASP its structures were searched for in PBEsol and relaxed in r²SCAN, with rVV10 where that is named. The hybrids HSE06 and DD-RSH-CAM, in our DFT code, start mainly from those and from each other's, and r²SCAN's levels are set against HSE06's band edges, so the three aren't independent. Spin–orbit coupling is left out. Where an element has several sites, members may be on different ones. A value that isn't settled is left out, and the members' own records have further doubts. On 104 measured levels r²SCAN was 14% of the gap off on average, which passed our mark. It missed on 3d metals on a site and in Ge. On 105 measured levels HSE06 was 13% of the gap off on average, which passed our mark. It missed on 3d metals on a site, on interstitials and in Ge. On 98 measured levels DD-RSH-CAM was 16% of the gap off on average, which passed our mark. It missed on 3d metals on a site, on interstitials, in Ge, on single acceptors, on interstitial hydrogen and on 3d metals. The tests of the method as it's run here weren't blind: the calculation, and our rules for which values count, were refined after results on those cases had been seen, though nothing was fitted to them. In earlier blind tests against measurement, all three passed our mark on hydrogen and missed it on single donors, and r²SCAN passed it on 3d metals and missed it on single acceptors. A level in the gap is never negative, so the tally of signs says nothing here."], "members": [{"member": "Be", "note": "None was found in each method."}, {"member": "B", "note": "None was found in each method."}, {"member": "C", "r²SCAN": 0.69, "HSE06": 0.55, "DD-RSH-CAM": 0.63}, {"member": "Na", "r²SCAN": 1.83, "HSE06": 1.94, "DD-RSH-CAM": 1.98}, {"member": "Mg", "note": "None is counted, though there may be one, in each method. It has no larger supercell."}, {"member": "Si", "note": "A hydrogen-like model gives it in each method.", "r²SCAN": 0.15, "HSE06": 0.15, "DD-RSH-CAM": 0.15}, {"member": "K", "r²SCAN": 1.67, "HSE06": 1.81, "DD-RSH-CAM": 1.85}, {"member": "Ca", "note": "None is counted, though there may be one, in r²SCAN and HSE06.", "DD-RSH-CAM": 2.36}, {"member": "Sc", "note": "None was found in each method."}, {"member": "V", "note": "None was found in DD-RSH-CAM.", "r²SCAN": 1.94, "HSE06": 2.28}, {"member": "Cr", "r²SCAN": 1.54, "HSE06": 1.86, "DD-RSH-CAM": 2.22}, {"member": "Mn", "note": "It isn't settled in DD-RSH-CAM.", "r²SCAN": 1.86, "HSE06": 2.13}, {"member": "Fe", "note": "None was found in each method."}, {"member": "Co", "note": "It isn't settled in DD-RSH-CAM.", "r²SCAN": 1.87, "HSE06": 2.22}, {"member": "Ni", "note": "None was found in HSE06 and DD-RSH-CAM. It has no larger supercell.", "r²SCAN": 2.25}, {"member": "Cu", "note": "None was found in DD-RSH-CAM.", "r²SCAN": 2.11, "HSE06": 2.25}, {"member": "Zn", "note": "None is counted, though there may be one, in each method. It has no larger supercell."}, {"member": "Ge", "note": "A hydrogen-like model gives it in each method.", "r²SCAN": 0.15, "HSE06": 0.15, "DD-RSH-CAM": 0.15}, {"member": "As", "r²SCAN": 0.89, "HSE06": 0.87, "DD-RSH-CAM": 0.89}, {"member": "Sr", "note": "It isn't settled in r²SCAN.", "HSE06": 2.11, "DD-RSH-CAM": 2.15}, {"member": "Y", "note": "None was found in each method."}, {"member": "Zr", "note": "It rests on a trapped carrier's orbital in r²SCAN.", "r²SCAN": 0.76, "HSE06": 0.7, "DD-RSH-CAM": 0.74}, {"member": "Nb", "r²SCAN": 1.28, "HSE06": 1.37, "DD-RSH-CAM": 1.49}, {"member": "Mo", "r²SCAN": 0.94, "HSE06": 1.03, "DD-RSH-CAM": 1.08}, {"member": "Ru", "r²SCAN": 1.14, "HSE06": 1.26, "DD-RSH-CAM": 1.36}, {"member": "Rh", "r²SCAN": 1.38, "HSE06": 1.51, "DD-RSH-CAM": 1.63}, {"member": "Pd", "r²SCAN": 1.74, "HSE06": 1.84, "DD-RSH-CAM": 1.94}, {"member": "Ag", "r²SCAN": 2.01, "HSE06": 2.11, "DD-RSH-CAM": 2.14}, {"member": "Cd", "note": "None was found in each method. It has no larger supercell."}, {"member": "In", "note": "None was found in each method."}, {"member": "Sn", "note": "A hydrogen-like model gives it in each method.", "r²SCAN": 0.15, "HSE06": 0.15, "DD-RSH-CAM": 0.15}, {"member": "Sb", "r²SCAN": 0.61, "HSE06": 0.61, "DD-RSH-CAM": 0.65}, {"member": "Ba", "note": "None is counted, though there may be one, in r²SCAN.", "HSE06": 1.79, "DD-RSH-CAM": 1.82}, {"member": "Ce", "r²SCAN": 1.66, "HSE06": 2.25, "DD-RSH-CAM": 2.35}, {"member": "Gd", "note": "None was found in each method. Its 4f electrons are held in the core."}, {"member": "Er", "note": "None was found in each method. Its 4f electrons are held in the core."}, {"member": "Hf", "note": "It rests on a trapped carrier's orbital in r²SCAN.", "r²SCAN": 0.57, "HSE06": 0.47, "DD-RSH-CAM": 0.51}, {"member": "Ta", "r²SCAN": 1.0, "HSE06": 1.04, "DD-RSH-CAM": 1.16}, {"member": "W", "r²SCAN": 0.85, "HSE06": 0.89, "DD-RSH-CAM": 0.9}, {"member": "Re", "r²SCAN": 1.36, "HSE06": 1.44, "DD-RSH-CAM": 1.53}, {"member": "Ir", "r²SCAN": 1.29, "HSE06": 1.42, "DD-RSH-CAM": 1.48}, {"member": "Pt", "r²SCAN": 1.56, "HSE06": 1.67, "DD-RSH-CAM": 1.74}, {"member": "Au", "r²SCAN": 1.95, "HSE06": 2.06, "DD-RSH-CAM": 2.11}, {"member": "Pb", "note": "It isn't settled in r²SCAN.", "HSE06": 0.42, "DD-RSH-CAM": 0.44}, {"member": "Bi", "r²SCAN": 1.0, "HSE06": 1.0, "DD-RSH-CAM": 1.02}], "agreement": {"margin": 0.05, "all methods": {"on_each_member's_sign": {"agree": 32, "disagree": 0}, "on_each_pair's_order": {"agree": 435, "disagree": 17, "too_close_to_tell": 32}}, "r²SCAN against HSE06": {"on_each_member's_sign": {"agree": 29, "disagree": 0}, "on_each_pair's_order": {"agree": 368, "disagree": 10, "too_close_to_tell": 28}, "mean_difference": -0.106, "mean_absolute_difference_as_percent_of_the_mean_size": 9.5, "mean_absolute_difference_in_changes_between_members_as_percent_of_their_mean_size": 19.5}, "DD-RSH-CAM against HSE06": {"on_each_member's_sign": {"agree": 28, "disagree": 0}, "on_each_pair's_order": {"agree": 353, "disagree": 4, "too_close_to_tell": 21}, "mean_difference": 0.0639, "mean_absolute_difference_as_percent_of_the_mean_size": 5.2, "mean_absolute_difference_in_changes_between_members_as_percent_of_their_mean_size": 8.1}}}]}